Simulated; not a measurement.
{"formula": "Lu3BiO3", "space_group": "C2/m", "property": "orbital make-up of the electronic states", "method": {"name": "r²SCAN, with Löwdin's projections of the states", "program": "our DFT code", "known_error": "In our tests on 61 crystals, our DFT code and VASP agreed within 0.05 eV on a centre and 1 point on a share nine times in ten, but another choice of orbitals often changes a share by 10 to 60% of itself, and typically moves a centre by 0.1 eV, or by 0.3 for an early metal's d and 0.7 for a metal's p."}, "notes": ["Our DFT code projects the states on free atoms' orbitals, made orthogonal by Löwdin's method, and our own script averages over energy, so counts and shares are approximate.", "A shell's centre is the mean energy of the middle 80% of its filled states, over all its element's atoms, and its marks are the means around their 10% and 90% points. Its count includes its share of the bonds, so a formally empty shell has one too.", "What a shell has below the lowest energy that is counted, as in the 2s bands of N, O and F, is left out, so its count can be short.", "Energies are from the valence-band top, and states are counted down to −12 eV, or −17 for Bi 6s. A shell may have gaps between its marks, so its centre is a mean and needn't be a level. Weight in a distant band can pull a mark far out, and the centre too.", "The shares of the highest filled and the lowest empty state are means over any states that are degenerate with them. Those within 0.3 eV can differ, since a flatter band nearby can outweigh that state.", "The rest of the states lies in shells that aren't named, such as most elements' outer s, or in no orbital, as between the atoms. Most metals' empty p shells aren't projected on, so their neighbours' counts and shares take in part of that weight.", "The d shell of Lu is wide enough to take in part of the neighbours' states, so its weight in the filled states can be too high.", "r²SCAN puts Lu's filled 4f levels too high, so their centre is too shallow.", "These states are calculated without spin–orbit coupling, which would split Bi 6p and Lu 4f, and could mix or swap the make-up of the band edges.", "The remaining notes are on the crystal's structure and ground state.", "The ground state's two gaps alone don't show whether spin–orbit coupling has inverted the bands."], "caution": "The crystal's structure or ground state is in some doubt; see the notes after the results.", "structure": {"cell": {"a": 12.823, "b": 3.799, "c": 11.508, "beta": 118.26}, "sites": [["Lu", "4i", 0.1221, 0, 0.4412], ["Lu", "4i", 0.129, 0, 0.9038], ["Lu", "4i", 0.3454, 0, 0.7956], ["Bi", "4i", 0.3824, 0, 0.3198], ["O", "4i", 0.0618, 0, 0.1873], ["O", "4i", 0.3109, 0, 0.5927], ["O", "4i", 0.3372, 0, 0.9855]], "relaxed_in": "r²SCAN", "starting_structure": "a guess, made by putting other elements into another crystal's structure, and relaxing or resizing it with learned potentials"}, "values": {"filled_shells": {"Lu 5d": {"electrons_per_atom": 1.4, "centre_eV": -5.66, "lower_mark_eV": -8.6, "upper_mark_eV": -2.1}, "Lu 4f": {"electrons_per_atom": 14.0, "centre_eV": -6.08, "lower_mark_eV": -6.5, "upper_mark_eV": -5.7}, "Bi 6s": {"electrons_per_atom": 1.6, "centre_eV": -11.64, "lower_mark_eV": -12.2, "upper_mark_eV": -8.9}, "Bi 6p": {"electrons_per_atom": 3.9, "centre_eV": -2.95, "lower_mark_eV": -5.2, "upper_mark_eV": -1.4}, "O 2p": {"electrons_per_atom": 4.9, "centre_eV": -6.38, "lower_mark_eV": -7.5, "upper_mark_eV": -4.8}}, "shares_within_0.3_eV_of_the_valence_band_top_percent": {"Bi 6p": 59, "Lu 5d": 33, "O 2p": 5, "the rest": 2}, "shares_within_0.3_eV_of_the_conduction_band_bottom_percent": {"Lu 5d": 72, "O 2p": 5, "Bi 6p": 1, "the rest": 22}, "shares_of_the_highest_filled_state_percent": {"Bi 6p": 59, "Lu 5d": 33, "O 2p": 6, "the rest": 1}, "shares_of_the_lowest_empty_state_percent": {"Lu 5d": 68, "O 2p": 6, "the rest": 25}}, "ground_state": {"method": "r²SCAN", "program": "our DFT code", "energy_above_hull_meV_per_atom": 45, "magnetic_order": "none"}, "notes_on_the_results": {"notes": ["The remaining notes are on the crystal's structure and ground state.", "In r²SCAN, a gap as narrow as this crystal's is often half the real one, or less."]}, "run_times": {"this_property": ["Our DFT code, r²SCAN single point with density of states (14 atoms, 8×8×8 k-mesh, 16×16×16 k-mesh for the density of states): 7.1 min on 16 vCPUs (AMD EPYC)."]}}